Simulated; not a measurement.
{"property": "migration barrier, by several methods", "host": "Si", "host_structure": "diamond-cubic", "defect": "interstitial W", "charge": 1, "unpaired_electrons": 1, "definition": "The highest point of the lowest path that was found on which the guest can travel without end in at least one direction, counted from the defect's lowest form (a form is a relaxed local minimum), at a fixed charge and spin. As for diffusion in equilibrium, the path needn't pass through that form, though a guest that starts there has to get out of it first. The guest may take a host atom's site while that atom stays beside it (within 3.3 Å for the lowest form, unless the path has a lower one, and about 4.7 Å on the way, or 0.3 Å more in the larger cell). It leaves out the energy to form the defect, and any trapping at others. That path is r²SCAN's, for travel in all three dimensions. A rough first look in r²SCAN tried the charges +2, +1 and 0. This one was taken as the lowest of those over part of the gap. It needn't be the stable one at a given Fermi level.", "in_every_method": "The structures are r²SCAN's, in fixed supercells on the host's r²SCAN lattice, and the other methods' values are at those. A method shares the doubts of those that it builds on. There is no zero-point, thermal or spin–orbit term, and the two functionals have no added dispersion term. The number of unpaired electrons is held. A charged cell has a uniform background, and no correction, which would nearly cancel in a barrier.", "check_against_measurements": "The measured barriers were of guests and vacancies, mostly in silicon, all under 2.1 eV, and none of a halogen. RPA+ and CCSD(T) came no nearer than r²SCAN. The search can miss a lower form or path, which no later method would mend, and a measured barrier can include trapping or be along a harder direction.", "methods": [{"method": "r²SCAN", "program": "dft", "how": "Plane-wave PAW DFT, on the host's r²SCAN lattice, with the supercell fixed and all atoms free. Forms were relaxed from many starts and joined by climbing-image elastic bands, in r²SCAN at 420 eV, in 64 sites with 2×2×2 k-points. The search then went on from its low forms and hops in 216 sites with one mean-value k-point. In all it took 71 relaxations and 30 bands in r²SCAN. r²SCAN's barrier is from single points on the deciding structures, at 520 eV with 2×2×2 k-points. Those runs were made earlier, and aren't among the times below.", "known_error": "It missed 20 measured barriers in covalent semiconductors by 0.11 eV on average (at worst 0.75 too low).", "doubts": ["Some of these results are doubtful; see the notes after them."], "barrier_eV": 2.16, "notes_on_the_results": {"doubts": ["If the spin changes on the way, to 3 unpaired electrons, the barrier in r²SCAN could be as low as 2.05 eV. The crossing between the spins wasn't calculated.", "If the spin changes on the way, to 3 unpaired electrons, the barrier in HSE06 could be as low as 1.92 eV. The crossing between the spins wasn't calculated. That was in the earlier runs, in which HSE06 also relaxed the structures."]}}, {"method": "HSE06", "program": "dft", "how": "r²SCAN's value, plus the change from r²SCAN to HSE06 in self-consistent single points, in 64 sites at 520 eV with 2×2×2 k-points.", "known_error": "It missed 20 measured barriers in covalent semiconductors by 0.14 eV on average (at worst 0.76 too low).", "barrier_eV": 2.12}, {"method": "RPA+ on r²SCAN's orbitals", "program": "dft", "how": "r²SCAN's value, plus the change from r²SCAN to exact exchange with random-phase correlation and a local short-range correction, evaluated once on r²SCAN's orbitals. That is for the whole cell of 64 sites at 500 eV, without the cores' correlation, at the one k-point (½, ½, 0).", "known_error": "It missed 19 measured barriers in covalent semiconductors by 0.11 eV on average (at worst 0.78 too low). Another k-point moved its change by up to 0.24 eV in a test with a small gap, and by 0.03 or less in four others.", "doubts": ["Some of these results are doubtful; see the notes after them."], "barrier_eV": 2.29, "each_run_with_its_scf": ["9.7 minutes on 32 vCPUs, with 17 GiB", "10.8 minutes on 32 vCPUs, with 16 GiB"], "notes_on_the_results": {"doubts": ["r²SCAN's gap at that k-point is only 0.25 eV in one structure, and the RPA is unsure at small gaps."]}}, {"method": "RPA+ on HSE06's orbitals", "program": "dft", "how": "HSE06's value, plus the change from HSE06 to exact exchange with random-phase correlation and a local short-range correction, evaluated once on HSE06's orbitals. That is for the whole cell of 64 sites at 500 eV, without the cores' correlation, at the one k-point (½, ½, 0).", "known_error": "It missed 20 measured barriers in covalent semiconductors by 0.11 eV on average (at worst 0.77 too low). Other k-points moved its change by up to 0.05 eV in five hops in Si and Ge.", "barrier_eV": 2.24, "each_run_with_its_scf": ["11.1 minutes on 32 vCPUs, with 24 GiB", "12.1 minutes on 32 vCPUs, with 24 GiB"]}, {"method": "CCSD(T) embedded in RPA+", "program": "dft", "how": "The value in RPA+ on HSE06's orbitals, plus the change when coupled cluster with singles, doubles and perturbative triples replaces it for 57 electrons on and around 1 W and 7 Si, in the same cell and at the same k-point. It keeps about 8 to 11 virtual natural orbitals for each occupied one, with an MP2 correction for more. The rest of the crystal stays in RPA+.", "known_error": "It missed 20 measured barriers in covalent semiconductors by 0.11 eV on average (at worst 0.73 too low). A larger region or more virtual orbitals moved it by up to 0.03 eV in five simple closed-shell hops.", "barrier_eV": 2.37, "each_run_with_its_scf_and_rpa": ["46.1 minutes on 60 vCPUs, with 83 GiB", "56.3 minutes on 60 vCPUs, with 84 GiB"]}], "warnings_in_those_runs": {"correlation_precision": "With these settings, the correlated method runs partly below double precision."}, "structures": {"about": "r²SCAN's places in the smaller cell, in Å, of the atoms near the change, at the minimum and then at the saddle, where like atoms are paired by nearness. The saddle needn't lie beside the minimum, so the arrows needn't show a single hop, and an atom's periodic image may be nearer to the guest than the place that is shown. A star marks CCSD(T)'s region.", "unit_cell_ang": [[5.444, 0.0, 0.0], [0.0, 5.444, 0.0], [0.0, 0.0, 5.444]], "supercell_ang": [[0.0, -10.888, 0.0], [-10.888, 0.0, 0.0], [0.0, 0.0, -10.888]], "atoms": ["W* 0.00 0.00 0.00 → -0.50 -0.48 -0.50", "Si* 1.38 1.43 1.40 → 1.32 1.33 1.32", "Si* -1.40 1.43 -1.38 → -1.38 1.62 -1.38", "Si* 0.01 -2.70 -0.01 → 0.00 -2.82 0.00", "Si* 0.02 -0.01 -2.75 → 0.00 0.01 -2.84", "Si* -2.77 0.00 0.02 → -2.84 0.01 0.00", "Si* -1.44 -1.37 1.44 → -1.39 -1.36 1.61", "Si* 1.45 -1.39 -1.45 → 1.61 -1.36 -1.38", "Si 2.75 0.00 -0.02 → 2.81 0.03 0.02", "Si -0.02 0.00 2.77 → 0.02 0.03 2.81", "Si 0.00 2.80 0.00 → 0.02 2.82 0.02"]}, "run_times": ["r²SCAN single point, in the DFT code, 2 runs (65 atoms): 15 to 30 s each on 16 vCPUs (AMD EPYC).", "HSE06 single point, in the DFT code, 2 runs (65 atoms): 192 to 217 s each on 16 vCPUs (AMD EPYC).", "RPA+ single point on r²SCAN's orbitals, in the DFT code, 2 runs (65 atoms): 582 to 648 s each on 32 vCPUs (AMD EPYC).", "RPA+ single point on HSE06's orbitals, in the DFT code, 2 runs (65 atoms): 668 to 724 s each on 32 vCPUs (AMD EPYC).", "CCSD(T) within RPA+ single point on HSE06's orbitals, in the DFT code, 2 runs (65 atoms): 2,770 to 3,379 s each on 60 vCPUs (Intel Xeon)."]}